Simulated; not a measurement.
{"material": "P-4m2 InGaP₂(001) [zincblende (100)] on C222₁ BaNb₂O₆(021)", "family": "junctions of semiconductors and insulators", "design": {"substrate": "BaNb2O6", "film": "InGaP2", "fit": 1}, "method": "One abrupt interface between two stoichiometric slabs in vacuum, at 0 K, with the film strained to the substrate. Indices are on the axes of each space group's standard setting. Each crystal was relaxed beforehand in r²SCAN+rVV10 in VASP. The learned potential PET-MAD ranked its faces and endings, and with D3 chose the arrangement, and but for magnetic metals and some other magnets set the film's thinning and inner displacements and each slab's far face, which DFT holds as they are. r²SCAN+rVV10 in our DFT code (PAW, 480 eV, dipole correction) relaxed up to 6 Å on each side of the interface, and the same atoms of each slab alone, for up to three pairs of endings. The values are those of the pair with the highest work of separation less the cost of its two cuts, which is the potential's less what the bare slabs gain in DFT. Band edges are those of the unstrained bulk crystals in HSE06, plus any spin–orbit shift from r²SCAN in VASP, lined up by the atoms' potentials in each slab's middle, and followed to the interface along any field there.", "check_against_measurements": {"summary": "The valence offsets were compared with published measurements on 103 pairs, whatever face was measured, and the conduction offsets on 40, many of them derived from measured gaps. They were 0.91 and 0.93 eV off (root mean square). Half of the valence offsets were within 0.38 eV, but 19 missed by over 1 eV, and the worst by 3.9 eV. Sorted afterwards, those with a face that is said to be made neutral by a partly filled plane, or with a warning of a field, did no better than predicting no change, and those with a gap of over 6 eV were about 1.2 eV off. The work and the dipole are unchecked. About a fifth of the library was added after this comparison: most of its magnets, ordered alloys and semimetals, every crystal of over 24 atoms, and those with Pr, Nd or a noble gas.", "properties": {"valence offset": {"bar": "missed, with a mean error in a change of 0.92 eV, against a bar of 0.35 and 1.76 for predicting no change", "least_change_taken_as_resolved": "0.95 eV"}, "conduction offset": {"bar": "missed, with a mean error in a change of 0.70 eV, against a bar of 0.35 and 1.42 for predicting no change", "least_change_taken_as_resolved": "0.95 eV"}}}, "warnings": ["Under this face, InGaP₂'s ordered cell has planes with unlike shares of In and Ga, where a random alloy's are alike. So its bare levels and the values belong to this ordering and ending, and needn't be the alloy's.", "Only those faces of BaNb₂O₆ that have small cells were tried, so it may have one of lower energy.", "InGaP₂ is a small ordered cell, which stands for a crystal whose mixed atoms are usually disordered. Its gap and band edges may differ from a random one's by a few tenths of an eV.", "Nothing tests how far the two crystals would react in time, or whether this interface could be grown. Other faces, endings or oxygen contents can give very different values."], "caution": "Some of these results are doubtful; see the notes after them.", "substrate": {"formula": "BaNb2O6", "space_group": "C222_1", "lattice_lengths_A": [7.748, 12.237, 10.291], "face": "(021)", "cells_in_the_ending": 1, "outer_planes_before_relaxing": "BaO₃, Ba at 0.6 Å, Nb₂O₅ at 1.5 Å, Nb₂ at 1.9 Å (the cut goes through a plane of Ba₂O₆, and leaves it partly filled, with BaO₃)", "on_the_relaxed_bare_face": "each element's outermost atom lies at a depth of 0.0 Å for O, 0.5 Å for Ba and 1.5 Å for Nb", "hse06_gap_eV": 4.34, "r2scan_rvv10_gap_without_spin_orbit_coupling_eV": 3.36, "spin_orbit_coupling_included": true, "bare_ionisation_energy_eV": 7.14, "bare_electron_affinity_eV": 2.79}, "film": {"formula": "InGaP2", "space_group": "P-4m2", "lattice_lengths_A": [3.985, 3.985, 5.709], "face": "(001)", "cells_in_the_ending": 2, "outer_planes_before_relaxing": "Ga, P₂ at 1.3 Å, In₂ at 2.9 Å", "on_the_relaxed_bare_face": "each element's outermost atom lies at a depth of 0.0 Å for Ga, 0.1 Å for P and 1.8 Å for In", "note": "The lattice lengths are the unstrained crystal's, and the bare levels the strained film's.", "hse06_gap_eV": 1.78, "r2scan_rvv10_gap_without_spin_orbit_coupling_eV": 1.39, "spin_orbit_coupling_included": true, "bare_ionisation_energy_eV": 5.28, "bare_electron_affinity_eV": 3.5}, "fit": "6 cells of InGaP₂(001) on 1 of BaNb₂O₆(021), with [100] along [100], in 92.8 Å² and 240 atoms; the film is strained by +0.2% and −2.8% in the plane and +1.3% along its normal", "values": {"valence_offset_eV": 3.86, "conduction_offset_eV": 1.3, "work_of_separation_J_per_m2": 0.63, "shortest_distance_across_A": 1.91, "interface_dipole_eV": 2.01, "alignment": "staggered (type II), with the lower conduction edge in BaNb₂O₆ and the higher valence edge in InGaP₂"}, "standard_errors": {"valence_offset_eV": 0.2, "conduction_offset_eV": 0.2, "interface_dipole_eV": 0.2}, "definitions": {"valence_offset_eV": "The film's valence edge less the substrate's.", "conduction_offset_eV": "The film's conduction edge less the substrate's.", "work_of_separation_J_per_m2": "The energy to part the interface into two relaxed slabs, with the film still strained.", "shortest_distance_across_A": "The shortest distance between an atom of the substrate and one of the film.", "interface_dipole_eV": "How far joining raises the film's levels against the substrate's, from where a common vacuum level puts them.", "standard_errors": "Rough allowances for tied endings, a field in a slab, charge in r²SCAN's bands or a semimetal's gap on the k-mesh. They aren't statistical, and leave out the method's own error."}, "search": ["the learned potential PET-MAD, with D3's dispersion, relaxed 32 placings of 2 pairs of endings, and has a work of separation of 0.78 J/m² for this one", "BaNb₂O₆ ends, before relaxing and in one cell of its face, in BaO₃, Ba at 0.6 Å, Nb₂O₅ at 1.5 Å, Nb₂ at 1.9 Å (the cut goes through a plane of Ba₂O₆, and leaves it partly filled, with BaO₃)", "InGaP₂(001) is made neutral by a partly filled outer plane, and ends, before relaxing and in 2 cells of its face, in Ga, P₂ at 1.3 Å, In₂ at 2.9 Å", "InGaP₂'s indices are on its ordered cell's axes, and its (001) is the (100) face of its parent zincblende"], "other_endings": ["in the same DFT with InGaP₂ ending in In, P₂ at 1.5 Å, Ga₂ at 2.9 Å, which ranks 0.15 J/m² behind: valence offset +3.76 eV, conduction offset +1.20 eV, dipole +1.47 eV and work of separation 0.60 J/m², with a bare ionisation energy of 4.84 eV for InGaP₂ and In–O nearest across (its joined cell's furthest atom, of In, moved 1.63 Å; less sure, for a rearranged joined cell)"], "bonding": "shortest distance across 1.91 Å (Ga–O, the film's atom first); contacts within 1.17 times their covalent radii and 0.7 Å of both atoms' shortest: Ga–O 3.2 per nm² at 1.91–1.98 Å, P–Ba 5.4 per nm² at 3.13–3.74 Å", "structure": {"cell_A": [[7.748, 0.0, 0.0], [-3.874, 11.973, 0.0], [0.0, 0.0, 57.6]], "symbols": "O Ba O O Ba O Nb O O Nb O O Nb Nb O O O O O O O O Nb Nb O O Nb O O Nb O Ba O O Ba O O Ba O O Ba O Nb O O Nb O O Nb Nb O O O O O O O O Nb Nb O O Nb O O Nb O Ba O O Ba O O Ba O O Ba O Nb O O Nb O O Nb Nb O O O O O O O O Nb Nb O O Nb O O Nb O Ba O O Ba O O Ba O O Ba O Nb O O Nb O O Nb Nb O O O O O O O O Nb Nb O O Nb O O Nb O Ba O O Ba O Ga P P In In P P Ga Ga P P In In P P Ga Ga P P In In P P Ga Ga P P In In P P Ga Ga P P In In P P Ga Ga P P In In P P Ga Ga P P In In P P Ga Ga P P In In P P Ga Ga P P In In P P Ga Ga P P In In P P Ga Ga P P In In P P Ga Ga P P In In P P Ga", "substrate_atoms": 144, "positions_from_the_learned_potential_A": [[5.54, 0.83, 6.66], [3.91, 8.93, 7.1], [2.1, 7.1, 6.97], [-2.1, 6.92, 6.87], [3.98, 2.82, 7.6], [-3.7, 11.83, 7.85], [1.88, 6.39, 8.58], [-1.73, 10.06, 8.4], [-0.01, 6.03, 8.61], [-1.94, 6.27, 8.51], [3.92, 6.63, 8.93], [1.82, 10.15, 8.26], [1.92, 0.05, 8.79], [6.02, 0.12, 8.21], [6.1, 1.84, 9.16], [1.6, 1.94, 9.08], [3.72, 0.36, 8.47], [2.3, 4.54, 8.98], [5.49, 4.42, 8.87], [3.92, 9.24, 9.83], [1.68, 7.6, 10.08], [-1.62, 7.48, 10.12], [-1.95, 9.36, 10.19], [1.86, 9.67, 10.2], [-2.11, 11.52, 10.55], [3.87, 2.82, 10.43], [6.01, 3.24, 10.45], [0.01, 3.8, 10.51], [2.16, 11.52, 10.43], [2.04, 3.26, 10.47], [0.01, 9.77, 10.6], [3.85, 6.77, 11.63], [6.07, 2.05, 12.02], [1.71, 2.06, 12.01], [3.93, 0.36, 12.09], [-2.39, 9.37, 12.07], [2.42, 9.41, 12.08], [0.0, 6.32, 12.09], [5.56, 4.56, 11.99], [2.2, 4.58, 12.03], [-0.0, 0.07, 12.6], [-0.0, 8.93, 13.47], [5.94, 3.41, 13.57], [2.19, 7.16, 13.58], [3.88, 2.87, 13.6], [2.09, 3.34, 13.6], [-0.01, 3.86, 13.6], [-2.19, 7.15, 13.61], [1.79, 9.16, 13.88], [-2.06, 9.17, 13.95], [-1.65, 11.09, 14.19], [1.65, 11.1, 14.19], [3.88, 9.41, 14.33], [6.25, 1.83, 14.67], [1.46, 1.83, 14.67], [0.01, 6.22, 15.01], [5.52, 4.54, 15.15], [2.23, 4.54, 15.16], [1.81, 6.47, 15.39], [-2.09, 6.48, 15.46], [1.68, 8.48, 15.73], [3.87, 11.77, 15.74], [2.09, 0.32, 15.74], [3.88, 0.79, 15.75], [-1.69, 8.47, 15.76], [5.94, 0.26, 15.77], [3.87, 6.7, 15.87], [0.0, 3.59, 16.75], [-1.68, 10.99, 17.22], [1.69, 10.97, 17.25], [3.87, 9.27, 17.27], [1.5, 6.25, 17.3], [-1.46, 6.25, 17.3], [3.87, 3.24, 17.33], [1.69, 1.54, 17.36], [6.06, 1.52, 17.38], [0.0, 8.92, 17.85], [3.87, 5.81, 18.73], [2.06, 0.28, 18.83], [6.06, 4.04, 18.84], [3.88, 11.72, 18.86], [5.96, 0.21, 18.86], [3.87, 0.73, 18.86], [1.68, 4.02, 18.87], [5.66, 6.03, 19.14], [1.81, 6.04, 19.21], [2.23, 7.97, 19.45], [-2.23, 7.97, 19.45], [0.01, 6.28, 19.59], [-1.5, 10.68, 19.93], [1.46, 10.68, 19.93], [3.88, 3.1, 20.27], [1.65, 1.41, 20.41], [6.1, 1.41, 20.41], [5.69, 3.34, 20.65], [1.79, 3.35, 20.72], [5.56, 5.36, 20.99], [-0.01, 8.65, 21.0], [2.09, 9.17, 21.0], [3.88, 9.63, 21.01], [2.19, 5.34, 21.02], [-1.81, 9.1, 21.03], [-0.0, 3.57, 21.13], [3.87, 0.46, 22.01], [2.18, 7.87, 22.56], [-2.2, 7.9, 22.51], [-0.02, 6.17, 22.45], [5.38, 3.18, 22.58], [2.42, 3.13, 22.58], [7.66, 0.18, 22.45], [1.67, 10.38, 22.64], [-1.7, 10.42, 22.66], [3.91, 5.79, 23.01], [0.0, 2.84, 24.02], [2.01, 9.16, 24.13], [2.08, 0.91, 24.01], [-0.03, 8.54, 24.13], [-1.77, 9.17, 24.1], [3.83, 9.55, 24.19], [5.65, 0.97, 24.18], [1.8, 3.04, 24.39], [5.7, 3.0, 24.5], [6.03, 4.9, 24.85], [1.68, 5.01, 24.68], [3.84, 3.22, 24.82], [2.24, 7.7, 25.73], [5.18, 7.57, 25.04], [0.09, 0.05, 25.94], [1.61, 10.49, 25.46], [-1.68, 10.35, 25.63], [1.91, 0.33, 25.76], [5.65, 0.35, 26.12], [1.72, 2.25, 26.17], [3.92, 5.56, 26.51], [5.61, 6.32, 26.28], [-0.11, 6.26, 26.51], [5.97, 2.29, 26.33], [1.7, 5.96, 26.32], [3.76, 0.52, 26.53], [3.71, 9.56, 27.18], [-2.27, 7.51, 27.76], [1.77, 4.77, 27.79], [3.82, 3.08, 27.67], [2.25, 11.78, 27.87], [5.25, 3.9, 50.94], [3.55, 7.89, 50.82], [3.07, 3.9, 50.82], [-0.57, 5.89, 49.19], [3.3, 5.89, 49.19], [5.24, 5.89, 47.59], [1.37, 5.89, 47.58], [5.24, 3.89, 46.3], [1.37, 3.89, 46.3], [3.31, 7.89, 44.95], [3.31, 3.89, 44.95], [-0.57, 5.89, 43.41], [3.3, 5.89, 43.41], [5.24, 5.89, 41.81], [1.37, 5.89, 41.81], [5.24, 3.89, 40.51], [1.37, 3.89, 40.51], [3.31, 7.89, 39.17], [3.31, 3.89, 39.17], [-0.57, 5.89, 37.63], [3.3, 5.89, 37.63], [5.24, 5.89, 36.03], [1.37, 5.89, 36.03], [5.24, 3.89, 34.73], [1.37, 3.89, 34.73], [3.32, 7.89, 33.43], [3.3, 3.88, 33.41], [-0.66, 5.86, 31.97], [3.24, 5.9, 31.87], [5.19, 5.49, 30.31], [1.23, 6.39, 30.42], [1.27, 4.33, 29.58], [-2.5, 11.88, 50.94], [-0.32, 3.9, 50.82], [3.07, 11.88, 50.82], [3.31, 1.9, 49.19], [-0.57, 1.9, 49.19], [1.37, 1.9, 47.59], [5.24, 1.9, 47.58], [-2.5, 11.88, 46.3], [1.37, 11.88, 46.3], [-0.57, 3.89, 44.95], [3.31, 11.88, 44.95], [3.3, 1.9, 43.41], [-0.57, 1.9, 43.41], [1.37, 1.9, 41.81], [5.24, 1.9, 41.81], [-2.5, 11.88, 40.51], [1.37, 11.88, 40.51], [-0.57, 3.89, 39.17], [3.31, 11.88, 39.17], [3.3, 1.9, 37.63], [-0.57, 1.9, 37.63], [1.37, 1.9, 36.03], [5.24, 1.9, 36.03], [-2.5, 11.88, 34.73], [1.37, 11.88, 34.73], [-0.56, 3.84, 33.44], [3.34, 11.87, 33.36], [3.29, 1.93, 31.79], [-0.44, 1.92, 31.78], [1.42, 2.07, 30.01], [5.29, 1.98, 30.27], [1.6, 11.81, 29.61], [1.38, 7.89, 50.94], [-0.32, 11.88, 50.82], [-0.8, 7.89, 50.82], [3.31, 9.88, 49.19], [-0.57, 9.88, 49.19], [1.37, 9.88, 47.59], [-2.51, 9.88, 47.58], [1.37, 7.88, 46.3], [-2.5, 7.88, 46.3], [-0.57, 11.88, 44.95], [-0.57, 7.89, 44.95], [3.3, 9.88, 43.41], [-0.57, 9.88, 43.41], [1.37, 9.88, 41.81], [-2.51, 9.88, 41.81], [1.37, 7.88, 40.51], [-2.5, 7.88, 40.51], [-0.57, 11.88, 39.17], [-0.57, 7.89, 39.17], [3.3, 9.88, 37.63], [-0.57, 9.88, 37.63], [1.37, 9.88, 36.03], [-2.51, 9.88, 36.03], [1.37, 7.88, 34.73], [-2.5, 7.88, 34.73], [-0.58, 11.88, 33.36], [-0.58, 7.92, 33.43], [3.36, 9.83, 31.81], [-0.5, 9.86, 31.78], [1.44, 9.64, 30.17], [-2.46, 9.85, 30.15], [-2.34, 7.63, 29.63]], "relaxed_positions_A": [[5.54, 0.83, 6.66], [3.91, 8.93, 7.1], [2.1, 7.1, 6.97], [-2.1, 6.92, 6.87], [3.98, 2.82, 7.6], [-3.7, 11.83, 7.85], [1.88, 6.39, 8.58], [-1.73, 10.06, 8.4], [-0.01, 6.03, 8.61], [-1.94, 6.27, 8.51], [3.92, 6.63, 8.93], [1.82, 10.15, 8.26], [1.92, 0.05, 8.79], [6.02, 0.12, 8.21], [6.1, 1.84, 9.16], [1.6, 1.94, 9.08], [3.72, 0.36, 8.47], [2.3, 4.54, 8.98], [5.49, 4.42, 8.87], [3.92, 9.24, 9.83], [1.68, 7.6, 10.08], [-1.62, 7.48, 10.12], [-1.95, 9.36, 10.19], [1.86, 9.67, 10.2], [-2.11, 11.52, 10.55], [3.87, 2.82, 10.43], [6.01, 3.24, 10.45], [0.01, 3.8, 10.51], [2.16, 11.52, 10.43], [2.04, 3.26, 10.47], [0.01, 9.77, 10.6], [3.85, 6.77, 11.63], [6.07, 2.05, 12.02], [1.71, 2.06, 12.01], [3.93, 0.36, 12.09], [-2.39, 9.37, 12.07], [2.42, 9.41, 12.08], [0.0, 6.32, 12.09], [5.56, 4.56, 11.99], [2.2, 4.58, 12.03], [0.0, 0.07, 12.6], [-0.0, 8.93, 13.47], [5.94, 3.41, 13.57], [2.19, 7.16, 13.58], [3.88, 2.87, 13.6], [2.09, 3.34, 13.6], [-0.01, 3.86, 13.6], [-2.19, 7.15, 13.61], [1.79, 9.16, 13.88], [-2.06, 9.17, 13.95], [-1.65, 11.09, 14.19], [1.65, 11.1, 14.19], [3.88, 9.41, 14.33], [6.25, 1.83, 14.67], [1.46, 1.83, 14.67], [0.01, 6.22, 15.01], [5.52, 4.54, 15.15], [2.23, 4.54, 15.16], [1.81, 6.47, 15.39], [-2.09, 6.48, 15.46], [1.68, 8.48, 15.73], [3.87, 11.77, 15.74], [2.09, 0.32, 15.74], [3.88, 0.79, 15.75], [-1.69, 8.47, 15.76], [5.94, 0.26, 15.77], [3.87, 6.7, 15.87], [0.0, 3.59, 16.75], [-1.68, 10.99, 17.22], [1.69, 10.97, 17.25], [3.87, 9.27, 17.27], [1.5, 6.25, 17.3], [-1.46, 6.25, 17.3], [3.87, 3.24, 17.33], [1.69, 1.54, 17.36], [6.06, 1.52, 17.38], [0.0, 8.92, 17.85], [3.87, 5.81, 18.73], [2.06, 0.28, 18.83], [6.06, 4.04, 18.84], [3.88, 11.72, 18.86], [5.96, 0.21, 18.86], [3.87, 0.73, 18.86], [1.68, 4.02, 18.87], [5.66, 6.03, 19.14], [1.81, 6.04, 19.21], [2.23, 7.97, 19.45], [-2.23, 7.97, 19.45], [0.01, 6.28, 19.59], [-1.5, 10.68, 19.93], [1.46, 10.68, 19.93], [3.88, 3.1, 20.27], [1.65, 1.41, 20.41], [6.1, 1.41, 20.41], [5.69, 3.34, 20.65], [1.79, 3.35, 20.72], [5.56, 5.36, 20.99], [-0.01, 8.65, 21.0], [2.09, 9.17, 21.0], [3.88, 9.63, 21.01], [2.19, 5.34, 21.02], [-1.81, 9.1, 21.03], [-0.0, 3.57, 21.13], [3.87, 0.46, 22.01], [2.19, 7.86, 22.53], [-2.19, 7.88, 22.48], [-0.03, 6.17, 22.5], [5.39, 3.17, 22.56], [2.41, 3.1, 22.56], [7.64, 0.13, 22.58], [1.66, 10.36, 22.62], [-1.69, 10.41, 22.64], [3.9, 5.79, 23.07], [0.01, 2.81, 24.02], [2.02, 9.12, 24.15], [2.1, 0.88, 24.03], [-0.03, 8.54, 24.11], [-1.78, 9.16, 24.11], [3.83, 9.56, 24.15], [5.62, 0.97, 24.17], [1.81, 3.0, 24.4], [5.71, 3.02, 24.51], [6.03, 4.89, 24.8], [1.65, 4.97, 24.67], [3.83, 3.23, 24.81], [2.24, 7.68, 25.61], [5.2, 7.54, 24.99], [0.08, 0.02, 25.87], [1.62, 10.47, 25.45], [-1.67, 10.34, 25.6], [1.9, 0.32, 25.79], [5.62, 0.35, 26.12], [1.72, 2.24, 26.18], [3.9, 5.6, 26.5], [5.6, 6.37, 26.32], [-0.13, 6.26, 26.48], [5.96, 2.3, 26.31], [1.68, 5.93, 26.32], [3.76, 0.52, 26.56], [3.61, 9.55, 27.26], [-2.27, 7.59, 27.71], [1.73, 4.69, 27.69], [3.84, 3.11, 27.71], [2.29, 11.82, 27.84], [5.29, 3.91, 50.88], [3.59, 7.9, 50.76], [3.11, 3.91, 50.76], [-0.53, 5.91, 49.13], [3.34, 5.91, 49.13], [5.28, 5.9, 47.52], [1.4, 5.91, 47.52], [5.28, 3.91, 46.24], [1.4, 3.91, 46.24], [3.34, 7.9, 44.89], [3.34, 3.91, 44.89], [-0.54, 5.91, 43.35], [3.34, 5.91, 43.35], [5.28, 5.9, 41.75], [1.4, 5.9, 41.75], [5.28, 3.91, 40.45], [1.4, 3.91, 40.45], [3.34, 7.9, 39.1], [3.34, 3.91, 39.1], [-0.54, 5.91, 37.56], [3.34, 5.91, 37.56], [5.28, 5.9, 35.97], [1.4, 5.9, 35.97], [5.28, 3.91, 34.67], [1.4, 3.91, 34.67], [3.35, 7.9, 33.33], [3.33, 3.91, 33.32], [-0.6, 5.89, 31.87], [3.27, 5.91, 31.77], [5.25, 5.55, 30.18], [1.27, 6.37, 30.24], [1.23, 4.25, 29.56], [-2.46, 11.89, 50.88], [-0.29, 3.91, 50.76], [3.11, 11.89, 50.76], [3.34, 1.92, 49.13], [-0.54, 1.92, 49.13], [1.4, 1.91, 47.52], [5.28, 1.92, 47.52], [-2.47, 11.89, 46.24], [1.4, 11.89, 46.24], [-0.53, 3.91, 44.89], [3.34, 11.89, 44.89], [3.34, 1.92, 43.35], [-0.54, 1.92, 43.35], [1.4, 1.91, 41.75], [5.28, 1.91, 41.75], [-2.47, 11.89, 40.45], [1.4, 11.89, 40.45], [-0.53, 3.91, 39.1], [3.34, 11.89, 39.1], [3.34, 1.92, 37.56], [-0.54, 1.92, 37.56], [1.4, 1.91, 35.97], [5.28, 1.91, 35.97], [-2.47, 11.89, 34.67], [1.4, 11.89, 34.67], [-0.52, 3.87, 33.35], [3.37, 11.88, 33.29], [3.32, 1.95, 31.74], [-0.4, 1.91, 31.76], [1.43, 2.0, 29.93], [5.34, 2.02, 30.22], [1.61, 11.84, 29.62], [1.41, 7.9, 50.88], [-0.29, 11.89, 50.76], [-0.77, 7.9, 50.76], [3.34, 9.9, 49.13], [-0.54, 9.9, 49.13], [1.4, 9.89, 47.52], [-2.47, 9.9, 47.52], [1.4, 7.9, 46.24], [-2.47, 7.9, 46.24], [-0.53, 11.89, 44.89], [-0.53, 7.9, 44.89], [3.34, 9.9, 43.35], [-0.54, 9.9, 43.35], [1.4, 9.9, 41.75], [-2.47, 9.9, 41.75], [1.4, 7.9, 40.45], [-2.47, 7.9, 40.45], [-0.53, 11.89, 39.1], [-0.53, 7.9, 39.1], [3.34, 9.9, 37.56], [-0.54, 9.9, 37.56], [1.4, 9.9, 35.97], [-2.47, 9.9, 35.97], [1.4, 7.9, 34.67], [-2.47, 7.9, 34.67], [-0.54, 11.9, 33.29], [-0.55, 7.93, 33.34], [3.4, 9.86, 31.75], [-0.46, 9.89, 31.75], [1.46, 9.66, 30.09], [-2.4, 9.94, 30.07], [-2.29, 7.71, 29.64]], "largest_force_eV_per_A": 0.07}, "notes_on_the_results": {"warnings": ["BaNb₂O₆'s bare levels, and so the dipole, are those of its partly filled plane, and may be far from a real surface's. So may the line-up, where the crystals hardly bond.", "InGaP₂'s bare levels, and so the dipole, are those of its partly filled plane, and may be far from a real surface's. So may the line-up, where the crystals hardly bond.", "In r²SCAN's narrower gaps the two crystals' bands overlap, so charge that passes between them may make the offsets too small.", "The joined cell has rearranged, moving an atom of O in BaNb₂O₆ by 2.9 Å, and another search could end elsewhere."]}, "run_times": ["structure search with the learned potential PET-MAD and D3 (240 atoms): 824 s on 16 vCPUs (AMD EPYC).", "r²SCAN+rVV10 potentials and edges of a bulk crystal in our DFT code, 2 runs (4 to 36 atoms): 5 to 14 s each on 16 vCPUs (AMD EPYC).", "HSE06 band edges of a bulk crystal in our DFT code (36 atoms): 18 s on 60 vCPUs (AMD EPYC).", "HSE06 band edges of a bulk crystal in our DFT code (4 atoms): 8 s on 16 vCPUs (AMD EPYC).", "r²SCAN+rVV10 relaxation of a slab in our DFT code, 5 runs (96 to 240 atoms): 41 to 1,490 s each on 16 vCPUs (AMD EPYC, Intel Xeon).", "r²SCAN+rVV10 single point of a slab in our DFT code, 4 runs (96 to 240 atoms): 72 to 338 s each on 16 vCPUs (AMD EPYC).", "r²SCAN+rVV10 single point of a slab in our DFT code (240 atoms): 330 s on 60 vCPUs (Intel Xeon)."]}